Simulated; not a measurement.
{"formula": "RaSc2F8", "space_group": "C2/m", "property": "effective masses", "method": {"name": "r²SCAN without spin–orbit coupling or phonons, as the bare bands' conductivity masses, averaged over each edge's carriers at 300 K", "program": "The DFT code and BoltzTraP2 26.3.1"}, "notes": ["A carrier's mass is the harmonic mean over directions.", "The distance to the next band is the least at one k-point, among the states within 0.1 eV of the edge.", "Values are capped at 50 mₑ. A heavier mass is only rough, and the interpolation's noise can make it far too light.", "Coordinates of k are in the reciprocal axes of the conventional cell.", "The remaining notes are on the crystal's structure and ground state.", "Nearly all the compounds of Ra from which the hull is built are copies of like elements' compounds, so a missing competing phase is likelier than usual.", "The gap of a halide in r²SCAN is typically 25 to 35% too narrow, by our tests."], "caution": "Some of these results are doubtful; see the notes after them.", "values": {"electron_mass_mₑ": 6.2, "electron_masses_by_direction_mₑ": {"at 10° from c": 2.6, "at 10° from the normal to the bc plane": 12, "along b": "over 50"}, "electron_density_of_states_mass_mₑ": 11, "effective_density_of_conduction_states_at_300_K_per_cm3": 9.2e+20, "conduction_bottom_at": "zone-boundary point k = (0, 1, 0)", "distance_to_the_next_conduction_band_eV": 0.02, "hole_mass_mₑ": 12, "hole_masses_by_direction_mₑ": {"at 26° from the normal to the ab plane": 7.6, "along b": 17, "at 4° from [10−1]": 19}, "hole_density_of_states_mass_mₑ": 14, "effective_density_of_valence_states_at_300_K_per_cm3": 1.3e+21, "valence_top_at": "zone-boundary point k = (0, 1, 0)", "distance_to_the_next_valence_band_eV": 0.3}, "structure": {"cell": {"a": 6.631, "b": 10.263, "c": 4.142, "beta": 97.11}, "sites": [["Ra", "2a", 0, 0, 0], ["Sc", "4h", 0, 0.328, 0.5], ["F", "4g", 0, 0.2743, 0], ["F", "4i", 0.41, 0, 0.241], ["F", "8j", 0.1897, 0.145, 0.5513]], "relaxed_in": "r²SCAN", "starting_structure": "a guess, made by putting other elements into another crystal's structure, with its cell estimated from like compounds, by learned potentials and a fit to DFT's volumes"}, "ground_state": {"method": "r²SCAN", "program": "dft", "energy_above_hull_meV_per_atom": 11, "magnetic_order": "none"}, "notes_on_the_results": {"notes": ["Electrons, whose edge lies at the zone-boundary point k = (0, 1, 0): 2.61 mₑ at 10° from c, 11.7 at 10° from the normal to the bc plane and 67 along b, with a harmonic mean of 6.21. Their density-of-states mass, with all bands and valleys, is 11.1 mₑ. At the edge's own wavevector, the next band lies 0.21 eV higher. Among the states within 0.1 eV of the edge, that vertical distance falls to about 0.02 eV.", "The remaining notes are on the crystal's structure and ground state.", "The crystal lies 11 meV per atom above another structure of this formula, one built by analogy with a form of BaSc₂F₈, in space group C2."], "on_the_method": {"known_error": "We have no test on bands as narrow as its electrons' and holes', whose masses depend strongly on the functional, and whose real carriers often hop as small polarons."}}, "run_times": {"this_property": ["r²SCAN single point with band energies, 3 runs (11 atoms, 72 k-points): from 12 s (bands at 9 k-points) to 26 s (bands at 128 k-points) on 4 vCPUs (Intel Xeon), summing to 52 s.", "r²SCAN single point with band energies, 3 runs (11 atoms, 72 k-points): from 6 s (bands at 293 k-points) to 17 s (bands at 320 k-points) on 16 vCPUs, summing to 29 s.", "BoltzTraP2, band interpolation and Boltzmann transport (11 atoms, 5 bands, 394 irreducible k-points): 9 s on 4 vCPUs (Intel Xeon).", "Together these used 12 vCPU-minutes."]}}